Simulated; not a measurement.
{"material": "Pm-3m YMg(110) on P6₃mc AlN(11-20)", "family": "metals on semiconductors and insulators", "design": {"substrate": "AlN", "film": "YMg", "fit": 1}, "method": "One abrupt interface between two stoichiometric slabs in vacuum, at 0 K, with the film strained to the substrate. Each crystal was relaxed beforehand in r²SCAN+rVV10 in VASP. The learned potential PET-MAD ranked its faces and endings, and with D3 chose the arrangement, and but for a ferromagnet set the film's thinning and inner displacements and each slab's far face, which DFT holds as they are. r²SCAN+rVV10 in our DFT code (PAW, 480 eV, dipole correction) relaxed up to 6 Å on each side of the interface, and the same atoms of each slab alone, for up to three pairs of endings. The values are those of the pair with the highest work of separation less what its two cuts cost in the potential. Band edges are those of the unstrained bulk crystals in HSE06, plus any spin–orbit shift from r²SCAN in VASP, lined up by the atoms' potentials in each slab's middle, and followed to the interface along any field there.", "check_against_measurements": {"summary": "The barriers were compared with published measurements on 249 pairs, whatever face was measured and with a pair's two barriers related by its measured gap, and were 0.45 eV off for electrons and 0.53 for holes (root mean square), with the largest misses on wide gaps. Their differences between two substrates under one metal beat predicting none, though for electrons only narrowly without the gaps of over 5 eV, but those between two metals on one substrate didn't: they were 0.44 eV off against 0.38, though 70% of those measured at 0.2 eV or more had the right sign. The works were compared with those of 62 pairs, mostly from liquid drops on ceramics or glass and then raised by 28% (the median by which the solid metals' calculated surface energies exceed their liquids' measured surface tensions), and were 0.76 J/m² too high on average, most of all on nitrides, SiC and diamond, and their differences were worse than predicting none (1.04 against 0.54 J/m²). The dipole is unchecked. Where two metals' barriers were calculated to differ by 0.65 eV or more, the measured difference was typically a third of that, so a ranking of metals is the calculation's, and may not hold in real contacts. The 25 electron barriers that were calculated at 0.6 eV or less, with 1.5 eV or more for holes, were 0.5 eV too low on average. About a fifth of the library was added after this comparison: most of its magnets, ordered alloys and semimetals, every crystal of over 24 atoms, and those with Pr, Nd or a noble gas. Eleven electron barriers with those metals, seven of them Cr's, were then 0.77 eV off, or 0.43 without Cr on BN, which was 2.2 eV too low. Three more were stopped unfinished.", "properties": {"electron barrier": {"bar": "missed, with an error in a change of substrate of 0.63 eV, against a bar of 0.40 and 1.31 for predicting no change", "least_change_taken_as_resolved": "0.65 eV"}, "hole barrier": {"bar": "missed, with an error in a change of substrate of 0.80 eV, against a bar of 0.40 and 1.71 for predicting no change", "least_change_taken_as_resolved": "0.8 eV"}}, "failed": {"a barrier's change between two metals on one substrate": "an error of 0.44 eV, against a bar of 0.40 and 0.38 for predicting no change", "work of separation": "an error in a change of 1.04 J/m², against a bar of 0.45 and 0.54 for predicting no change"}}, "known_limit": "Against measurements of liquid metals on crystals with a gap, this method's works of separation did worse than predicting no change. They are those of ideal, clean faces, and can be many times the measured ones, above all on diamond, SiC and nitrides.", "warnings": ["Nothing tests whether the two crystals would react, or whether this interface could be grown. Other faces, endings or oxygen contents can give very different values."], "substrate": {"formula": "AlN", "space_group": "P6_3mc", "lattice_lengths_A": [3.102, 3.102, 4.972], "face": "(11-20)", "cells_in_the_ending": 1, "outer_planes_before_relaxing": "Al₂N₂, Al₂N₂ at 1.6 Å", "hse06_gap_eV": 5.64, "spin_orbit_coupling_included": false, "bare_ionisation_energy_eV": 6.85, "bare_electron_affinity_eV": 1.2}, "film": {"formula": "YMg", "space_group": "Pm-3m", "lattice_lengths_A": [3.802, 3.802, 3.802], "face": "(110)", "cells_in_the_ending": 1, "outer_planes_before_relaxing": "YMg, YMg at 2.7 Å", "bare_work_function_eV": 3.8}, "fit": "4 cells of YMg(110) on 3 of AlN(11-20), with [1-10] along [1-100], in 80.1 Å² and 184 atoms; the film is strained by −0.1% and −1.9% in the plane and +0.9% along its normal", "values": {"electron_barrier_eV": 2.34, "hole_barrier_eV": 3.3, "work_of_separation_J_per_m2": 2.01, "shortest_distance_across_A": 2.29, "interface_dipole_eV": 0.26}, "standard_errors": {}, "definitions": {"electron_barrier_eV": "The substrate's conduction edge less the Fermi level.", "hole_barrier_eV": "The Fermi level less the substrate's valence edge.", "work_of_separation_J_per_m2": "The energy to part the interface into two relaxed slabs, with the film still strained.", "shortest_distance_across_A": "The shortest distance between an atom of the substrate and one of the film.", "interface_dipole_eV": "How far joining raises the film's levels against the substrate's, from where a common vacuum level puts them."}, "search": ["the learned potential PET-MAD, with D3's dispersion, relaxed 32 placings, and has a work of separation of 2.03 J/m² for this one", "AlN ends, before relaxing and in one cell of its face, in Al₂N₂, Al₂N₂ at 1.6 Å", "YMg ends, before relaxing and in one cell of its face, in YMg, YMg at 2.7 Å"], "other_endings": [], "bonding": "shortest distance across 2.29 Å (Mg–N, the film's atom first); contacts within 1.17 times their covalent radii and 0.7 Å of both atoms' shortest: Mg–N 5.0 per nm² at 2.29–2.32 Å, Y–N 7.5 per nm² at 2.29–2.88 Å, Y–Al 7.5 per nm² at 2.80–2.99 Å, Mg–Al 7.5 per nm² at 2.87–2.90 Å", "structure": {"cell_A": [[0.0, 5.372, 0.0], [-14.915, 0.0, 0.0], [0.0, 0.0, 43.2]], "symbols": "Al Al N N Al Al N N Al Al N N Al Al N N Al Al N N Al Al N N Al Al N N Al Al N N Al Al N N Al Al N N Al Al N N Al Al N N Al Al N N Al Al N N Al Al N N Al Al N N Al Al N N Al Al N N Al Al N N Al Al N N Al Al N N Al Al N N Al Al N N Al Al N N Al Al N N Al Al N N Al Al N N Al Al N N Al Al N N Al Al N N Al Al N N Al Al N N Al Al N N Al Al N N Al Al N N Al Al N N Y Mg Y Mg Y Mg Y Mg Y Mg Y Mg Y Mg Y Mg Y Mg Y Mg Y Mg Y Mg Y Mg Y Mg Y Mg Y Mg Y Mg Y Mg Y Mg Y Mg", "substrate_atoms": 144, "positions_from_the_learned_potential_A": [[-5.07, 0.73, 6.78], [-7.56, 4.64, 6.78], [-6.84, 0.9, 6.61], [-9.32, 4.48, 6.61], [-4.97, 3.57, 8.1], [-7.46, 1.8, 8.1], [-6.87, 3.58, 8.13], [-9.35, 1.79, 8.13], [-4.98, 0.89, 9.71], [-7.47, 4.48, 9.71], [-6.88, 0.91, 9.69], [-9.37, 4.47, 9.69], [-4.98, 3.58, 11.24], [-7.47, 1.79, 11.24], [-6.88, 3.58, 11.24], [-9.36, 1.79, 11.24], [-4.98, 0.9, 12.79], [-7.47, 4.48, 12.79], [-6.88, 0.9, 12.79], [-9.36, 4.48, 12.79], [-4.98, 3.58, 14.34], [-7.47, 1.79, 14.34], [-6.88, 3.58, 14.34], [-9.36, 1.79, 14.34], [-4.98, 0.9, 15.89], [-7.47, 4.48, 15.89], [-6.88, 0.9, 15.89], [-9.36, 4.48, 15.89], [-4.98, 3.58, 17.44], [-7.47, 1.79, 17.44], [-6.88, 3.58, 17.44], [-9.36, 1.79, 17.44], [-4.99, 0.91, 18.97], [-7.47, 4.48, 18.99], [-6.88, 0.9, 19.0], [-9.36, 4.47, 19.0], [-4.98, 3.62, 20.51], [-7.48, 1.8, 20.52], [-6.88, 3.59, 20.58], [-9.37, 1.77, 20.57], [-4.99, 0.99, 22.05], [-7.51, 4.48, 22.12], [-6.88, 0.88, 22.07], [-9.39, 4.44, 22.1], [-5.07, 3.74, 23.49], [-7.41, 1.8, 23.57], [-6.93, 3.63, 23.74], [-9.31, 1.74, 23.73], [-0.1, 0.73, 6.78], [-2.59, 4.64, 6.78], [-1.86, 0.9, 6.61], [-4.35, 4.48, 6.61], [-14.91, 3.57, 8.1], [-2.48, 1.8, 8.1], [-1.89, 3.58, 8.13], [-4.38, 1.79, 8.13], [-0.01, 0.89, 9.71], [-2.49, 4.48, 9.71], [-1.91, 0.91, 9.69], [-4.39, 4.47, 9.69], [-0.01, 3.58, 11.24], [-2.49, 1.79, 11.24], [-1.9, 3.58, 11.24], [-4.39, 1.79, 11.24], [-0.01, 0.9, 12.79], [-2.49, 4.48, 12.79], [-1.91, 0.9, 12.79], [-4.39, 4.48, 12.79], [-0.01, 3.58, 14.34], [-2.49, 1.79, 14.34], [-1.91, 3.58, 14.34], [-4.39, 1.79, 14.34], [-0.01, 0.9, 15.89], [-2.49, 4.48, 15.89], [-1.91, 0.9, 15.89], [-4.39, 4.48, 15.89], [-0.01, 3.58, 17.44], [-2.49, 1.79, 17.44], [-1.91, 3.58, 17.44], [-4.39, 1.79, 17.44], [-0.01, 0.9, 18.99], [-2.49, 4.49, 18.99], [-1.9, 0.9, 19.0], [-4.39, 4.5, 18.98], [-0.02, 3.58, 20.52], [-2.51, 1.82, 20.52], [-1.91, 3.6, 20.57], [-4.39, 1.84, 20.51], [-0.05, 0.89, 22.13], [-2.48, 4.51, 22.13], [-1.93, 0.93, 22.11], [-4.37, 4.6, 22.04], [-14.87, 3.57, 23.58], [-2.59, 1.91, 23.55], [-1.86, 3.62, 23.73], [-4.45, 2.01, 23.52], [-10.05, 0.73, 6.78], [-12.53, 4.64, 6.78], [-11.81, 0.9, 6.61], [-14.29, 4.48, 6.61], [-9.94, 3.57, 8.1], [-12.43, 1.8, 8.1], [-11.84, 3.58, 8.13], [-14.32, 1.79, 8.13], [-9.95, 0.89, 9.71], [-12.44, 4.48, 9.71], [-11.85, 0.91, 9.69], [-14.34, 4.47, 9.69], [-9.95, 3.58, 11.24], [-12.44, 1.79, 11.24], [-11.85, 3.58, 11.24], [-14.33, 1.79, 11.24], [-9.95, 0.9, 12.79], [-12.44, 4.48, 12.79], [-11.85, 0.9, 12.79], [-14.34, 4.48, 12.79], [-9.95, 3.58, 14.34], [-12.44, 1.79, 14.34], [-11.85, 3.58, 14.34], [-14.34, 1.79, 14.34], [-9.95, 0.9, 15.89], [-12.44, 4.48, 15.89], [-11.85, 0.9, 15.89], [-14.34, 4.48, 15.89], [-9.95, 3.58, 17.44], [-12.44, 1.79, 17.44], [-11.85, 3.58, 17.44], [-14.34, 1.79, 17.44], [-9.95, 0.88, 18.99], [-12.44, 4.46, 18.97], [-11.85, 0.87, 18.98], [-14.34, 4.48, 19.0], [-9.96, 3.56, 20.52], [-12.44, 1.75, 20.51], [-11.85, 3.53, 20.51], [-14.34, 1.78, 20.58], [-9.94, 0.86, 22.12], [-12.45, 4.38, 22.05], [-11.83, 0.77, 22.04], [-14.33, 4.49, 22.07], [-10.05, 3.45, 23.55], [-12.53, 1.62, 23.49], [-11.91, 3.36, 23.52], [-14.38, 1.74, 23.74], [-12.17, 2.68, 36.41], [-14.03, 5.36, 36.59], [-12.17, 0.0, 33.89], [-14.03, 2.69, 33.79], [-12.17, 2.69, 31.15], [-14.03, 0.0, 31.15], [-12.14, 0.19, 28.35], [-13.99, 2.74, 28.54], [-12.19, 3.25, 25.76], [-14.09, 0.29, 25.47], [-0.98, 2.68, 36.41], [-2.85, 5.36, 36.59], [-0.99, 0.0, 33.89], [-2.85, 2.69, 33.79], [-0.98, 2.69, 31.15], [-2.85, 0.0, 31.15], [-0.98, 5.34, 28.42], [-2.89, 2.58, 28.56], [-1.03, 2.6, 25.98], [-2.75, 5.0, 25.31], [-4.71, 2.68, 36.41], [-6.58, 5.36, 36.59], [-4.72, 0.0, 33.89], [-6.58, 2.69, 33.79], [-4.71, 2.69, 31.15], [-6.57, 0.0, 31.15], [-4.69, 5.18, 28.34], [-6.53, 2.62, 28.54], [-4.74, 2.1, 25.76], [-6.66, 5.07, 25.47], [-8.44, 2.68, 36.41], [-10.31, 5.36, 36.59], [-8.44, 0.0, 33.89], [-10.3, 2.69, 33.79], [-8.44, 2.69, 31.15], [-10.3, 0.0, 31.15], [-8.44, 0.02, 28.42], [-10.35, 2.79, 28.57], [-8.49, 2.75, 25.99], [-10.21, 0.36, 25.31]], "relaxed_positions_A": [[-5.07, 0.73, 6.78], [-7.56, 4.64, 6.78], [-6.84, 0.9, 6.61], [-9.32, 4.48, 6.61], [-4.97, 3.57, 8.1], [-7.46, 1.8, 8.1], [-6.87, 3.58, 8.13], [-9.35, 1.79, 8.13], [-4.98, 0.89, 9.71], [-7.47, 4.48, 9.71], [-6.88, 0.91, 9.69], [-9.37, 4.47, 9.69], [-4.98, 3.58, 11.24], [-7.47, 1.79, 11.24], [-6.88, 3.58, 11.24], [-9.36, 1.79, 11.24], [-4.98, 0.9, 12.79], [-7.47, 4.48, 12.79], [-6.88, 0.9, 12.79], [-9.36, 4.48, 12.79], [-4.98, 3.58, 14.34], [-7.47, 1.79, 14.34], [-6.88, 3.58, 14.34], [-9.36, 1.79, 14.34], [-4.98, 0.9, 15.89], [-7.47, 4.48, 15.89], [-6.88, 0.9, 15.89], [-9.36, 4.48, 15.89], [-4.98, 3.58, 17.44], [-7.47, 1.79, 17.44], [-6.88, 3.58, 17.44], [-9.36, 1.79, 17.44], [-4.98, 0.92, 18.99], [-7.46, 4.48, 19.0], [-6.88, 0.9, 19.0], [-9.36, 4.47, 19.0], [-4.98, 3.63, 20.53], [-7.47, 1.81, 20.54], [-6.88, 3.6, 20.58], [-9.37, 1.77, 20.57], [-4.98, 1.0, 22.08], [-7.5, 4.5, 22.15], [-6.87, 0.9, 22.07], [-9.38, 4.45, 22.11], [-5.05, 3.76, 23.52], [-7.37, 1.82, 23.61], [-6.91, 3.66, 23.75], [-9.29, 1.75, 23.74], [-0.1, 0.73, 6.78], [-2.59, 4.64, 6.78], [-1.86, 0.9, 6.61], [-4.35, 4.48, 6.61], [-14.91, 3.57, 8.1], [-2.48, 1.8, 8.1], [-1.89, 3.58, 8.13], [-4.38, 1.79, 8.13], [-0.01, 0.89, 9.71], [-2.49, 4.48, 9.71], [-1.91, 0.91, 9.69], [-4.39, 4.47, 9.69], [-0.01, 3.58, 11.24], [-2.49, 1.79, 11.24], [-1.9, 3.58, 11.24], [-4.39, 1.79, 11.24], [-0.01, 0.9, 12.79], [-2.49, 4.48, 12.79], [-1.91, 0.9, 12.79], [-4.39, 4.48, 12.79], [-0.01, 3.58, 14.34], [-2.49, 1.79, 14.34], [-1.91, 3.58, 14.34], [-4.39, 1.79, 14.34], [-0.01, 0.9, 15.89], [-2.49, 4.48, 15.89], [-1.91, 0.9, 15.89], [-4.39, 4.48, 15.89], [-0.01, 3.58, 17.44], [-2.49, 1.79, 17.44], [-1.91, 3.58, 17.44], [-4.39, 1.79, 17.44], [-0.01, 0.89, 19.0], [-2.49, 4.49, 19.0], [-1.9, 0.9, 19.0], [-4.39, 4.5, 18.98], [-0.02, 3.56, 20.54], [-2.5, 1.81, 20.54], [-1.91, 3.6, 20.57], [-4.39, 1.85, 20.51], [-0.04, 0.88, 22.15], [-2.47, 4.5, 22.16], [-1.92, 0.92, 22.11], [-4.37, 4.6, 22.05], [-14.83, 3.56, 23.61], [-2.57, 1.89, 23.6], [-1.84, 3.62, 23.74], [-4.44, 2.02, 23.54], [-10.05, 0.73, 6.78], [-12.53, 4.64, 6.78], [-11.81, 0.9, 6.61], [-14.29, 4.48, 6.61], [-9.94, 3.57, 8.1], [-12.43, 1.8, 8.1], [-11.84, 3.58, 8.13], [-14.32, 1.79, 8.13], [-9.95, 0.89, 9.71], [-12.44, 4.48, 9.71], [-11.85, 0.91, 9.69], [-14.34, 4.47, 9.69], [-9.95, 3.58, 11.24], [-12.44, 1.79, 11.24], [-11.85, 3.58, 11.24], [-14.33, 1.79, 11.24], [-9.95, 0.9, 12.79], [-12.44, 4.48, 12.79], [-11.85, 0.9, 12.79], [-14.34, 4.48, 12.79], [-9.95, 3.58, 14.34], [-12.44, 1.79, 14.34], [-11.85, 3.58, 14.34], [-14.34, 1.79, 14.34], [-9.95, 0.9, 15.89], [-12.44, 4.48, 15.89], [-11.85, 0.9, 15.89], [-14.34, 4.48, 15.89], [-9.95, 3.58, 17.44], [-12.44, 1.79, 17.44], [-11.85, 3.58, 17.44], [-14.34, 1.79, 17.44], [-9.95, 0.89, 19.0], [-12.44, 4.46, 18.99], [-11.85, 0.87, 18.98], [-14.34, 4.47, 19.0], [-9.96, 3.56, 20.54], [-12.44, 1.74, 20.53], [-11.85, 3.53, 20.51], [-14.34, 1.77, 20.58], [-9.92, 0.87, 22.16], [-12.43, 4.37, 22.08], [-11.82, 0.77, 22.05], [-14.33, 4.47, 22.07], [-10.03, 3.49, 23.6], [-12.51, 1.61, 23.52], [-11.9, 3.35, 23.54], [-14.37, 1.71, 23.75], [-12.11, 2.68, 36.5], [-13.98, 5.36, 36.67], [-12.12, 0.0, 33.97], [-13.98, 2.69, 33.87], [-12.11, 2.69, 31.23], [-13.98, -0.0, 31.23], [-12.08, 0.21, 28.37], [-13.93, 2.76, 28.6], [-12.14, 3.24, 25.82], [-14.12, 0.26, 25.5], [-0.93, 2.68, 36.5], [-2.79, 5.36, 36.67], [-0.93, 0.0, 33.97], [-2.79, 2.69, 33.87], [-0.93, 2.69, 31.23], [-2.79, -0.0, 31.23], [-0.91, 5.34, 28.46], [-2.83, 2.57, 28.6], [-0.98, 2.61, 26.02], [-2.64, 5.02, 25.4], [-4.66, 2.68, 36.5], [-6.52, 5.36, 36.67], [-4.66, 0.0, 33.97], [-6.52, 2.69, 33.87], [-4.66, 2.69, 31.23], [-6.52, -0.0, 31.23], [-4.62, 5.16, 28.37], [-6.48, 2.61, 28.6], [-4.68, 2.13, 25.82], [-6.66, 5.11, 25.5], [-8.39, 2.68, 36.5], [-10.25, 5.36, 36.67], [-8.39, 0.0, 33.97], [-10.25, 2.69, 33.87], [-8.39, 2.69, 31.23], [-10.25, -0.0, 31.23], [-8.37, 0.03, 28.46], [-10.29, 2.8, 28.6], [-8.44, 2.76, 26.02], [-10.1, 0.35, 25.4]], "largest_force_eV_per_A": 0.057}, "run_times": ["structure search with the learned potential PET-MAD and D3 (184 atoms): 403 s on 16 vCPUs (Intel Xeon).", "r²SCAN+rVV10 potentials and edges of a bulk crystal in our DFT code (4 atoms): 4 s on 16 vCPUs (AMD EPYC).", "HSE06 band edges of a bulk crystal in our DFT code (4 atoms): 8 s on 16 vCPUs (Intel Xeon).", "r²SCAN+rVV10 relaxation of a slab in our DFT code, 3 runs (40 to 184 atoms): 29 to 647 s each on 16 vCPUs (AMD EPYC).", "r²SCAN+rVV10 single point of a slab in our DFT code, 3 runs (40 to 184 atoms): 14 to 208 s each on 16 vCPUs (AMD EPYC)."]}